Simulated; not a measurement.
{"series": "Paramagnetic pairs with Ca on a site of Y in bixbyite Y₂O₃, at the charge +1", "what_changes": "its partner (a small v is a vacancy)", "about": "These values are gathered from the members' own records, and the series may have further members that aren't given here. A pair of members is compared in the methods that have both. The methods disagree on it if two put it in opposite orders, each by more than any stated margin, and it's otherwise too close to tell if one is within that margin. Signs are counted likewise. A percentage is null where the mean size is within the margin. Agreement between methods doesn't show that they're right.", "quantities": [{"quantity": "the principal hyperfine coupling of ¹⁷O, for the shell and along the axis where it's largest in HSE06, in MHz", "methods_and_checks": ["These are calculated by DFT in VASP, in HSE06, a dielectric-dependent PBE0, r²SCAN and PBEsol, all at HSE06's static structure, with no spin–orbit coupling. Even in the hybrids, a small isotropic part can be off by tens of per cent or more for that reason, as each record's tests on radicals show. Each cell has one k-point. For the same spin density a coupling goes as 1/S. Against measured couplings, HSE06's median error in size was 7% for nuclei other than transition-metal guests' own, which passed our check, and 39% for those, which missed it: d³ and d⁵ ions were too small, and the d⁷ and d⁸ ions of Co, Ni and Cu too large."], "members": [{"member": "F_O, S = 1/2", "note": "on site 1 of Y's 2 kinds (6 O at a mean 2.28 Å in the crystal)", "HSE06": -268.0, "DD-PBE0": -274.0, "r²SCAN": -259.0, "PBEsol": -153.0}, {"member": "Ge_Y, S = 1/2", "note": "on site 1 of Y's 2 kinds (6 O at a mean 2.28 Å in the crystal) and site 2 of Y's 2 kinds (6 O at a mean 2.28 Å in the crystal)", "HSE06": -292.0, "DD-PBE0": -296.0, "r²SCAN": -320.0, "PBEsol": -207.0}, {"member": "H_i, S = 1/2", "note": "on site 2 of Y's 2 kinds (6 O at a mean 2.28 Å in the crystal)", "HSE06": -272.0, "DD-PBE0": -279.0, "r²SCAN": -263.0, "PBEsol": -156.0}, {"member": "Hf_Y, S = 1/2", "note": "on site 1 of Y's 2 kinds (6 O at a mean 2.28 Å in the crystal) and site 2 of Y's 2 kinds (6 O at a mean 2.28 Å in the crystal)", "HSE06": -268.0, "DD-PBE0": -274.0, "r²SCAN": -259.0, "PBEsol": -153.0}, {"member": "N_O, S = 1/2", "note": "on site 2 of Y's 2 kinds (6 O at a mean 2.28 Å in the crystal)", "HSE06": -95.2, "DD-PBE0": -95.6, "r²SCAN": -109.0, "PBEsol": -86.3}, {"member": "Si_Y, S = 1/2", "note": "on site 1 of Y's 2 kinds (6 O at a mean 2.28 Å in the crystal) and site 2 of Y's 2 kinds (6 O at a mean 2.28 Å in the crystal)", "HSE06": -292.0, "DD-PBE0": -296.0, "r²SCAN": -320.0, "PBEsol": -210.0}, {"member": "Zr_Y, S = 1/2", "note": "on site 1 of Y's 2 kinds (6 O at a mean 2.28 Å in the crystal) and site 2 of Y's 2 kinds (6 O at a mean 2.28 Å in the crystal); a small coupling of Zr is rough", "HSE06": -268.0, "DD-PBE0": -274.0, "r²SCAN": -260.0, "PBEsol": -154.0}], "agreement": {"margin": 1.0, "all methods": {"on_each_member's_sign": {"agree": 7, "disagree": 0}, "on_each_pair's_order": {"agree": 17, "disagree": 0, "too_close_to_tell": 4}}, "DD-PBE0 against HSE06": {"on_each_member's_sign": {"agree": 7, "disagree": 0}, "on_each_pair's_order": {"agree": 17, "disagree": 0, "too_close_to_tell": 4}, "mean_difference": -4.77, "mean_absolute_difference_as_percent_of_the_mean_size": 1.9, "mean_absolute_difference_in_changes_between_members_as_percent_of_their_mean_size": 4.0}, "r²SCAN against HSE06": {"on_each_member's_sign": {"agree": 7, "disagree": 0}, "on_each_pair's_order": {"agree": 17, "disagree": 0, "too_close_to_tell": 4}, "mean_difference": -4.97, "mean_absolute_difference_as_percent_of_the_mean_size": 6.0, "mean_absolute_difference_in_changes_between_members_as_percent_of_their_mean_size": 32.3}, "PBEsol against HSE06": {"on_each_member's_sign": {"agree": 7, "disagree": 0}, "on_each_pair's_order": {"agree": 17, "disagree": 0, "too_close_to_tell": 4}, "mean_difference": 90.8, "mean_absolute_difference_as_percent_of_the_mean_size": 36.2, "mean_absolute_difference_in_changes_between_members_as_percent_of_their_mean_size": 65.0}}}, {"quantity": "the principal hyperfine coupling of ⁸⁹Y, for the shell and along the axis where it's largest in HSE06, in MHz", "methods_and_checks": ["These are calculated by DFT in VASP, in HSE06, a dielectric-dependent PBE0, r²SCAN and PBEsol, all at HSE06's static structure, with no spin–orbit coupling. Even in the hybrids, a small isotropic part can be off by tens of per cent or more for that reason, as each record's tests on radicals show. Each cell has one k-point. For the same spin density a coupling goes as 1/S. Against measured couplings, HSE06's median error in size was 7% for nuclei other than transition-metal guests' own, which passed our check, and 39% for those, which missed it: d³ and d⁵ ions were too small, and the d⁷ and d⁸ ions of Co, Ni and Cu too large."], "members": [{"member": "F_O, S = 1/2", "note": "on site 1 of Y's 2 kinds (6 O at a mean 2.28 Å in the crystal)", "HSE06": 11.2, "DD-PBE0": 10.9, "r²SCAN": 10.1, "PBEsol": 7.57}, {"member": "Ge_Y, S = 1/2", "note": "on site 1 of Y's 2 kinds (6 O at a mean 2.28 Å in the crystal) and site 2 of Y's 2 kinds (6 O at a mean 2.28 Å in the crystal)", "HSE06": 8.85, "DD-PBE0": 8.91, "r²SCAN": 9.01, "PBEsol": 7.34}, {"member": "H_i, S = 1/2", "note": "on site 2 of Y's 2 kinds (6 O at a mean 2.28 Å in the crystal)", "HSE06": 8.42, "DD-PBE0": 8.35, "r²SCAN": 8.44, "PBEsol": 7.11}, {"member": "Hf_Y, S = 1/2", "note": "on site 1 of Y's 2 kinds (6 O at a mean 2.28 Å in the crystal) and site 2 of Y's 2 kinds (6 O at a mean 2.28 Å in the crystal)", "HSE06": 10.7, "DD-PBE0": 10.4, "r²SCAN": 9.79, "PBEsol": 7.57}, {"member": "N_O, S = 1/2", "note": "on site 2 of Y's 2 kinds (6 O at a mean 2.28 Å in the crystal)", "HSE06": -13.0, "DD-PBE0": -13.1, "r²SCAN": -14.4, "PBEsol": -13.6}, {"member": "Si_Y, S = 1/2", "note": "on site 1 of Y's 2 kinds (6 O at a mean 2.28 Å in the crystal) and site 2 of Y's 2 kinds (6 O at a mean 2.28 Å in the crystal)", "HSE06": 8.99, "DD-PBE0": 9.04, "r²SCAN": 8.99, "PBEsol": 7.44}, {"member": "Zr_Y, S = 1/2", "note": "on site 1 of Y's 2 kinds (6 O at a mean 2.28 Å in the crystal) and site 2 of Y's 2 kinds (6 O at a mean 2.28 Å in the crystal); a small coupling of Zr is rough", "HSE06": 10.8, "DD-PBE0": 10.4, "r²SCAN": 9.81, "PBEsol": 7.52}], "agreement": {"margin": 1.0, "all methods": {"on_each_member's_sign": {"agree": 7, "disagree": 0}, "on_each_pair's_order": {"agree": 6, "disagree": 0, "too_close_to_tell": 15}}, "DD-PBE0 against HSE06": {"on_each_member's_sign": {"agree": 7, "disagree": 0}, "on_each_pair's_order": {"agree": 15, "disagree": 0, "too_close_to_tell": 6}, "mean_difference": -0.151, "mean_absolute_difference_as_percent_of_the_mean_size": 1.8, "mean_absolute_difference_in_changes_between_members_as_percent_of_their_mean_size": 2.9}, "r²SCAN against HSE06": {"on_each_member's_sign": {"agree": 7, "disagree": 0}, "on_each_pair's_order": {"agree": 11, "disagree": 0, "too_close_to_tell": 10}, "mean_difference": -0.603, "mean_absolute_difference_as_percent_of_the_mean_size": 6.4, "mean_absolute_difference_in_changes_between_members_as_percent_of_their_mean_size": 10.0}, "PBEsol against HSE06": {"on_each_member's_sign": {"agree": 7, "disagree": 0}, "on_each_pair's_order": {"agree": 6, "disagree": 0, "too_close_to_tell": 15}, "mean_difference": -2.14, "mean_absolute_difference_as_percent_of_the_mean_size": 20.9, "mean_absolute_difference_in_changes_between_members_as_percent_of_their_mean_size": 18.5}}}]}